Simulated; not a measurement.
{"property": "ideal tensile strength", "host": "TiN", "host_structure": "rock-salt", "load": "tension along [1 0 0]", "guest": "F on 1 of 8 N sites", "cell": "Ti8N7F", "series": ["The ideal strength of rock-salt TiN in tension along [1 0 0], with a guest on 1 of 8 N sites", "The ideal strength of rock-salt TiN in tension along [1 0 0], by its share of F on N sites"], "definition": "The crystal is stretched along [1 0 0], which is z, with its atoms and the other five stresses relaxed. The x axis is along [0 1 0]. The guests form an ordered, neutral superlattice, whether or not so much would dissolve. Its planes of guests can set the peak, so a random solution's strength may be quite different. The ideal strength is the first peak of the true stress against the engineering strain, along a path that keeps the cell's periodicity and the symmetry that the load leaves. It is an upper bound for a crystal with no defects, and real ones usually fail far below it.", "method": "r²SCAN, PBEsol and RPBE each relaxed the crystal and followed its own path, in VASP 6.6.1 (a patched build), in a cell of 16 atoms with 729 k-points and Methfessel–Paxton smearing of 0.2 eV. All values are from plane waves to 600 eV and the PAW datasets Ti_sv_GW, N_GW_new and F_GW_new. Stresses were corrected for the basis's Pulay stress. An optimiser of ours relaxed whatever the load's symmetry leaves free, until what was left should change the stress by about 1% or 0.02 GPa, though a point, even the peak, can be some 6% high where the crystal is about to give way. The highest point was then nudged, within that symmetry, and relaxed again more tightly. A fall of under 2% or 0.12 GPa isn't counted as a peak. The peak is the highest calculated point, so its strain can be off by half a step, and its stress can be about 2% low. The runs had no spin, and at the highest stress a start from parallel moments found no lower state. With no load, the cell was also relaxed from a shake, which found nothing over 0.015 eV lower. The pure host that it's compared with was followed in the same supercell, with only the symmetry of the guest's site, so that it too can give way by a soft phonon that those allow. The pure host's path, on its own usual k-mesh, was tested near its highest stress, and further back if it was unstable there. The test took the phonons by finite displacements (Phonopy), at the 16 wavevectors of a supercell of 32 atoms with 216 k-points, and long waves in every direction from the elastic constants under that stress. It misses instabilities at other wavevectors, and any that has healed by that strain. Wavevectors are in the conventional cell's reciprocal vectors. There is no spin–orbit coupling, zero-point motion or temperature.", "known_errors": "Values of this sort haven't been checked against measurements. In a sample of cases, a finer k-mesh with less smearing moved most peaks by under 1%, but several metals' by up to 7%. Where a curve pauses, the mesh can also decide whether that pause counts as the first peak, and so change the value severalfold. Single points in a second code, our DFT code, on the same structures gave most peak stresses within 2%, and all over 1 GPa within 6%. A metal's first slope is less certain than its peak. In tests of a metal with a guest, the finer mesh moved changes from the pure host of under 20% by up to 2 percentage points, so a smaller change means little.", "peak_stress_GPa": {"r2SCAN": 26.3, "PBEsol": 27.4, "RPBE": 21.3}, "agreement": "The methods span 6.1 GPa, or 24% of their mean size.", "strain_at_the_peak_percent": {"r2SCAN": 12.5, "PBEsol": 12.5, "RPBE": 12.5}, "how_the_path_ends": {"r2SCAN, PBEsol and RPBE": "The stress passes through a smooth peak."}, "earlier_instability": "Whether a distortion that the path forbids sets in earlier wasn't tested. In r²SCAN, in the pure host, the path becomes unstable at about 7.6% strain and 28.1 GPa, which is 83% of its highest stress of 34.1 in its own cell, by a soft phonon at q = (0.5, 0, -0.5). So the guest's cell may not reach its peak either.", "pure_host_peak_stress_on_the_same_k_points_GPa": {"r2SCAN": 31.8, "PBEsol": 33.2, "RPBE": 26.4}, "change_from_the_pure_host_percent": {"r2SCAN": -17.3, "PBEsol": -17.5, "RPBE": -19.4}, "agreement_on_the_change": "The methods agree on the sign. They span 2.1 percentage points, or 12% of their mean size.", "unstrained_crystal": {"space_group": "Fm-3m (225)", "conventional_cell_to_which_the_indices_refer_as_a_mean_over_the_supercell": {"r2SCAN": {"a_ang": 4.27}, "PBEsol": {"a_ang": 4.242}, "RPBE": {"a_ang": 4.319}}, "volume_that_the_guest_adds_good_to_about_1_r2SCAN_ang3": 4.2, "structure_r2SCAN": {"cell_ang": [[4.27, 4.27, 0.0], [-4.27, 0.0, 4.27], [0.0, -4.27, 4.27]], "atoms_ang": ["Ti 0.000 0.000 0.000", "Ti 2.135 -0.154 2.135", "N 0.000 -2.135 4.270", "Ti -0.154 2.135 2.135", "N -2.135 0.000 4.270", "Ti -2.135 -2.135 4.424", "N 0.000 0.000 6.405", "Ti 2.135 2.135 -0.154", "N 0.000 0.000 2.135", "Ti 0.154 -2.135 2.135", "N 2.135 0.000 4.270", "Ti -2.135 0.154 2.135", "N 0.000 2.135 4.270", "Ti 0.000 0.000 4.270", "N -2.135 -2.135 6.405", "F 2.135 2.135 2.135"]}}, "path_r2SCAN": {"columns": ["strain_percent", "stress_GPa", "energy_meV_per_atom", "volume_change_percent", "strain_along_x_percent", "strain_along_y_percent", "the_Ti–F_bond_that_stretches_most_ang"], "rows": ["0.0 | 0.0 | 0.0 | 0.0 | 0.0 | 0.0 | 2.289", "1.0 | 4.43 | 1.4 | 0.6 | -0.2 | -0.2 | 2.323", "2.5 | 10.1 | 8.2 | 1.5 | -0.5 | -0.5 | 2.375", "5.0 | 17.4 | 29.3 | 3.1 | -0.9 | -0.9 | 2.465", "7.5 | 22.6 | 59.5 | 4.8 | -1.3 | -1.3 | 2.55", "10.0 | 25.6 | 95.4 | 6.3 | -1.7 | -1.7 | 2.636", "12.5 | 26.3 | 133.7 | 7.8 | -2.1 | -2.1 | 2.718", "15.0 | 26.1 | 171.9 | 9.3 | -2.5 | -2.5 | 2.797", "17.5 | 25.7 | 209.3 | 10.9 | -2.9 | -2.9 | 2.877"]}, "path_PBEsol_strain_percent_and_stress_GPa": "0.0 -0.01; 1.0 4.69; 2.5 10.7; 5.0 18.5; 7.5 23.9; 10.0 26.8; 12.5 27.4; 15.0 27.1; 17.5 26.7", "path_RPBE_strain_percent_and_stress_GPa": "0.0 0.01; 1.0 3.79; 2.5 8.66; 5.0 14.9; 7.5 19.1; 10.0 21.1; 12.5 21.3; 15.0 21.0; 17.5 20.7", "at_the_highest_stress_r2SCAN": {"space_group": "I4/mmm (139)", "stresses_xx_yy_zz_yz_xz_xy_GPa_tension_positive": [-0.02, -0.02, 26.3, 0.0, 0.0, 0.0], "bonds_in_the_cell_with_their_lengths_unstrained_and_here_ang": ["2 Ti–F: 2.29 to 2.72", "4 Ti–N: 2.13 to 2.40", "8 Ti–N: 2.14 to 2.41", "2 Ti–N: 1.98 to 2.09", "4 Ti–N: 1.98 to 1.96", "8 Ti–N: 2.14 to 2.11", "8 Ti–N: 2.13 to 2.09", "8 Ti–N: 2.14 to 2.09", "4 Ti–F: 2.29 to 2.22"], "structure": {"cell_ang": [[4.18, 4.18, 0.0], [-4.18, 0.0, 4.804], [0.0, -4.18, 4.804]], "atoms_ang": ["Ti 0.000 0.000 0.000", "Ti 2.090 -0.128 2.402", "N 0.000 -2.090 4.804", "Ti -0.128 2.090 2.402", "N -2.090 0.000 4.804", "Ti -2.090 -2.090 5.119", "N 0.000 0.000 7.205", "Ti 2.090 2.090 -0.316", "N 0.000 0.000 2.402", "Ti 0.128 -2.090 2.402", "N 2.090 0.000 4.804", "Ti -2.090 0.128 2.402", "N 0.000 2.090 4.804", "Ti 0.000 0.000 4.804", "N -2.090 -2.090 7.205", "F 2.090 2.090 2.402"]}}, "run_times": ["r²SCAN relaxation of the crystal, in VASP, 2 runs (2 atoms): 29 to 165 s each on 16 vCPUs (AMD EPYC).", "r²SCAN relaxations of the crystal with its guest, in VASP (16 atoms): 1,894 s on 32 vCPUs (Intel Xeon).", "r²SCAN relaxations along the path, in VASP, 8 runs (16 atoms): 880 to 1,695 s each on 32 vCPUs (AMD EPYC, Intel Xeon).", "r²SCAN relaxations along the path, in VASP (2 atoms): 440 s on 16 vCPUs (AMD EPYC).", "r²SCAN phonons and stiffness of the unstrained crystal, in VASP (32 atoms): 1,745 s on 32 vCPUs (AMD EPYC).", "r²SCAN phonons and stiffness of the strained crystal, in VASP, 3 runs (32 atoms): 2,077 to 3,383 s each on 32 vCPUs (AMD EPYC, Intel Xeon).", "r²SCAN relaxation of the crystal, in VASP (16 atoms): 159 s on 32 vCPUs (AMD EPYC).", "r²SCAN single point at the peak, and a trial of moments, in VASP (16 atoms): 1,053 s on 32 vCPUs (AMD EPYC).", "PBEsol relaxation of the crystal, in VASP, 2 runs (16 atoms): 317 to 347 s each on 32 vCPUs (AMD EPYC, Intel Xeon).", "PBEsol relaxations along the path, in VASP, 5 runs (16 atoms): 474 to 1,485 s each on 32 vCPUs (AMD EPYC, Intel Xeon).", "RPBE relaxation of the crystal, in VASP, 2 runs (16 atoms): 172 to 336 s each on 32 vCPUs (AMD EPYC, Intel Xeon).", "RPBE relaxations along the path, in VASP, 6 runs (16 atoms): 663 to 1,350 s each on 32 vCPUs (AMD EPYC)."]}